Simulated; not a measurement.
{"formula": "Ca8AuP5", "space_group": "I-4", "property": "orbital make-up of the electronic states", "method": {"name": "r²SCAN, with Löwdin's projections of the states", "program": "our DFT code", "known_error": "In our tests on 61 crystals, our DFT code and VASP agreed within 0.05 eV on a centre and 1 point on a share nine times in ten, but another choice of orbitals often changes a share by 10 to 60% of itself, and typically moves a centre by 0.1 eV, or by 0.3 for an early metal's d and 0.7 for a metal's p."}, "notes": ["Our DFT code projects the states on free atoms' orbitals, made orthogonal by Löwdin's method, and our own script averages over energy, so counts and shares are approximate.", "A shell's centre is the mean energy of the middle 80% of its filled states, over all its element's atoms, and its marks are the means around their 10% and 90% points. Its count includes its share of the bonds, so a formally empty shell has one too.", "Energies are from the valence-band top, and states are counted down to −12 eV, or −17 for P 3p. A shell may have gaps between its marks, so its centre is a mean and needn't be a level. Weight in a distant band can pull a mark far out, and the centre too.", "The shares of the highest filled and the lowest empty state are means over any states that are degenerate with them. Those within 0.3 eV can differ, since a flatter band nearby can outweigh that state.", "The rest of the states lies in shells that aren't named, such as most elements' outer s, or in no orbital, as between the atoms. Most metals' empty p shells aren't projected on, so their neighbours' counts and shares take in part of that weight.", "The empty d shell of Ca is projected on for the shares, and not for the counts.", "The d shell of Ca is wide enough to take in part of the neighbours' states, so its weight in the filled states can be too high.", "These states are calculated without spin–orbit coupling, which would split Au 5d.", "The remaining notes are on the crystal's structure and ground state.", "The gap in r²SCAN is typically 20 to 30% too narrow, by our tests.", "With spin–orbit coupling a gap in r²SCAN is usually too narrow, so it needn't be nearer the real one than the gap without."], "values": {"filled_shells": {"Au 5d": {"electrons_per_atom": 9.9, "centre_eV": -4.16, "lower_mark_eV": -4.3, "upper_mark_eV": -4.1}, "P 3p": {"electrons_per_atom": 4.9, "centre_eV": -1.16, "lower_mark_eV": -2.3, "upper_mark_eV": -0.3}}, "shares_within_0.3_eV_of_the_valence_band_top_percent": {"P 3p": 74, "Ca 3d": 22, "the rest": 4}, "shares_within_0.3_eV_of_the_conduction_band_bottom_percent": {"Ca 3d": 58, "P 3p": 7, "the rest": 35}, "shares_of_the_highest_filled_state_percent": {"P 3p": 74, "Ca 3d": 22, "the rest": 3}, "shares_of_the_lowest_empty_state_percent": {"Ca 3d": 55, "P 3p": 6, "the rest": 39}}, "structure": {"cell": {"a": 8.809, "c": 8.7}, "sites": [["Ca", "8g", 0.0695, 0.1911, 0.3175], ["Ca", "8g", 0.0741, 0.3339, 0.9432], ["Au", "2a", 0, 0, 0], ["P", "2c", 0, 0.5, 0.25], ["P", "8g", 0.1355, 0.2524, 0.6304]], "relaxed_in": "r²SCAN", "starting_structure": "a guess, made by putting other elements into another crystal's structure, and relaxing or resizing it with learned potentials"}, "ground_state": {"method": "r²SCAN", "program": "our DFT code", "energy_above_hull_meV_per_atom": 0, "magnetic_order": "none"}, "run_times": {"this_property": ["Our DFT code, r²SCAN single point with density of states, 2 runs (14 atoms, 4×4×4 k-mesh, 9×9×9 k-mesh for the density of states): 34 to 38 s each on 16 vCPUs (AMD EPYC).", "Of these, the runs added for the analysis of the shells (methods run: r²SCAN) used 9.1 vCPU-minutes.", "Of these, the runs added for the analysis of the band edges (methods run: r²SCAN) used 10 vCPU-minutes.", "A calculation may also rest on runs that weren't added for it."]}}